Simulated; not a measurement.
{"title": "Diffusion of Cd through Ni₃Si, as an interstitial", "series": ["Cd in silicides, between the sites", "Guests in Ni₃Si, between the sites"], "method": "Plane-wave PAW DFT in our DFT code, in a neutral periodic cell of the ideal crystal, of fixed size, at 0 K, with no zero-point energy or spin–orbit coupling. The learned potential PET-MAD-S 1.6 proposed starting structures, and gives none of the values. r²SCAN relaxed them with quicker settings: a 2×2×2 k-mesh, a smearing of 0.2 eV, coarser grids, larger cores for a host's late metals, and plane waves that fade out around 390 eV. r²SCAN's energies are single points at those structures, on a 7×7×7 mesh (interpolated from a coarser one) with that cutoff at 510 eV and a search for lower electronic and magnetic states, and are extrapolated from a smearing of 0.1 eV to none. PBEsol, RPBE and optB86b-vdW gave single points on the coarse mesh, with spin only where r²SCAN has moments and with those structures stretched to each one's own lattice, and take r²SCAN's correction for the mesh.", "search": "The potential found 15 forms and tried 114 paths between them. r²SCAN then made 28 relaxations, screened the saddles that could matter by single points, and made 11 climbing-image elastic bands, from bent starts. No saddle's vibrations were calculated. The search lets the guest push out a host atom that stays near, but adds no other defect to the ideal crystal. This is diffusion through the perfect lattice, while in a real film grain boundaries are often much faster.", "definitions": "The migration barrier is the highest saddle of the lowest path found on which the guest can travel without end, over the defect's lowest form. The highest saddle over the guest's own element is the solution energy plus the barrier. The guest comes from hexagonal close-packed Cd. A relaxation volume is by how much the defect would swell a free crystal, and directions are on the conventional cell's three axes.", "known_errors": "Interstitials' barriers in compounds haven't been checked against measurements. In tests, a final mesh 1.6 times as dense moved 9 barriers by 0.01 eV on average (0.4% of their size, and 0.03 eV at most), and 21 vacancies' formation energies by 0.03 eV on average (1.4% of their size, and 0.13 eV at most). Cells of twice the size moved 14 barriers by 0.09 eV on average (3.0% of their size, and 0.39 eV at most), and 12 vacancies' formation energies by 0.07 eV on average (2.3% of their size, and 0.29 eV at most). VASP in our DFT code's place moved 7 barriers by 0.01 eV on average (0.3% of their size, and 0.02 eV at most), and 4 vacancies' formation energies by 0.01 eV on average (0.3% of their size, and 0.02 eV at most). The search can miss a lower path or form. Of 53 routes that a test searched again, twice as hard and with other potentials, 4 ended with a saddle or a resting form over 0.1 eV lower, and 2 with one that much higher, by up to 23% of the barrier. ", "host": {"name": "Ni₃Si", "structure": "Cu₃Au type", "space_group": "Pm-3m (221)", "r²SCAN lattice constants, Å": [3.464, 3.464, 3.464], "r²SCAN bulk modulus, GPa": 240, "supercell": "108 sites, at least 10.39 Å from their images", "formation energy, eV per atom": {"r²SCAN": -0.43, "PBEsol": -0.53, "RPBE": -0.43, "optB86b-vdW": -0.45}, "r²SCAN mean Bader charges, e": {"Ni": -0.16, "Si": 0.47}, "r²SCAN chemical potentials, in eV from the pure elements'": {"Ni-rich": {"Ni": 0.0, "Si": -1.74}, "Si-rich": {"Ni": -0.58, "Si": 0.0}}}, "values": {"migration barrier, eV": {"r²SCAN": 2.03, "PBEsol": 1.98, "RPBE": 1.75, "optB86b-vdW": 1.85}, "solution energy, eV": {"r²SCAN": 5.4, "PBEsol": 5.21, "RPBE": 4.75, "optB86b-vdW": 4.81}, "highest saddle over the guest's own element, eV": {"r²SCAN": 7.42, "PBEsol": 7.19, "RPBE": 6.5, "optB86b-vdW": 6.66}, "directions": "That barrier is for travel in all three dimensions.", "agreement": "r²SCAN, PBEsol, RPBE and optB86b-vdW put the migration barrier from 1.75 to 2.03 eV, a spread of 14% of r²SCAN's value."}, "rates": {"about": "Each is log₁₀ of a rate in s⁻¹, as ν exp(−E/kT) with that functional's energy. ν is 2.3 THz, the frequency in a sine-shaped well of the limiting hop's r²SCAN height, length and mass. That leaves out the entropy and the number of equivalent hops, which can add two or more decades, and an error of 0.1 eV is 0.75 decades at 400 °C.", "one interstitial's passages over the highest saddle": {"100 °C": {"r²SCAN": -15.0, "PBEsol": -14.4, "RPBE": -11.3, "optB86b-vdW": -12.7}, "400 °C": {"r²SCAN": -2.8, "PBEsol": -2.5, "RPBE": -0.8, "optB86b-vdW": -1.5}, "800 °C": {"r²SCAN": 2.8, "PBEsol": 3.1, "RPBE": 4.1, "optB86b-vdW": 3.7}}}, "the lowest form, in r²SCAN": {"form": "The guest is on a site of Ni, 0.09 Å from its centre. Empty or shared site: Ni (2.4 Å from the guest). An atom of Ni (2.6 Å from the guest) lies off the sites, 2.05 Å from an atom of Ni. An atom of Ni (2.6 Å from the guest) lies off the sites, 2.05 Å from an atom of Ni.", "guest's nearest atoms' distances, Å": {"Ni": [2.55, 2.55, 2.55, 2.55, 2.56, 2.56, 2.56, 2.58, 2.58], "Si": [2.68, 2.68, 2.69, 2.69]}, "guest's Bader charge, e": 0.29, "guest's Bader volume, Å³": 13.0, "guest's moment, μB": -0.01, "relaxation volume, Å³": 27.7, "atoms around the guest (x y z from it, Å)": "Ni 1.87 0.00 -1.73; Ni -1.72 0.00 1.88; Ni 1.84 -1.77 0.03; Ni 1.84 1.77 0.03; Ni -1.71 -1.86 0.37; Ni -1.71 1.87 0.37; Ni 1.82 0.00 1.80; Ni -1.66 1.03 -1.69; Ni -1.66 -1.03 -1.69; Si 0.07 -1.86 1.92; Si 0.07 1.86 1.92; Si 0.29 -1.96 -1.82; Si 0.29 1.96 -1.82; Ni -3.34 0.00 -0.01; Ni 0.03 0.00 -3.36; Ni 0.08 -3.47 0.06; Ni 0.08 3.47 0.06; Ni 0.07 0.00 3.49"}, "the highest saddle, in r²SCAN": {"on a hop in which": "the guest moves 2.48 Å, an atom of Ni moves 2.46 Å, an atom of Ni moves 2.46 Å, an atom of Ni moves 1.02 Å and an atom of Ni moves 1.02 Å", "guest's nearest atoms' distances, Å": {"Ni": [2.25, 2.25, 2.4, 2.41, 2.56, 2.56], "Si": [2.36, 2.36]}, "guest's Bader charge, e": -0.1, "guest's Bader volume, Å³": 13.8, "guest's moment, μB": 0.0, "relaxation volume, Å³": 31.4, "atoms around the guest (x y z from it, Å)": "Ni -0.51 -2.19 0.00; Ni 2.19 0.51 0.00; Si -0.54 0.55 2.24; Si -0.54 0.55 -2.24; Ni -2.35 0.51 0.00; Ni -0.50 2.35 0.00; Ni 1.33 -1.33 1.74; Ni 1.33 -1.33 -1.74; Ni -2.11 -1.27 1.71; Ni -2.11 -1.27 -1.71; Ni 1.27 2.11 1.71; Ni 1.27 2.11 -1.71; Ni 1.51 -3.15 0.00; Ni 3.15 -1.50 0.00"}, "path": {"about": "Energies here are r²SCAN's with the quicker settings, over form A, which is the lowest with the final ones. These hops can be repeated without end, and each round advances the guest by 2.45 Å along [1 0 -1] on average.", "forms": {"A": {"energy, eV": 0.0, "form": "The guest is on a site of Ni, 0.09 Å from its centre. Empty or shared site: Ni (2.4 Å from the guest). An atom of Ni (2.6 Å from the guest) lies off the sites, 2.05 Å from an atom of Ni. An atom of Ni (2.6 Å from the guest) lies off the sites, 2.05 Å from an atom of Ni."}, "B": {"energy, eV": 0.54, "form": "The guest is on a site of Ni, 0.05 Å from its centre. Empty or shared site: Ni (3.5 Å from the guest). An atom of Ni (3.7 Å from the guest) lies off the sites, 2.03 Å from an atom of Ni. An atom of Ni (3.7 Å from the guest) lies off the sites, 2.03 Å from an atom of Ni."}, "C": {"energy, eV": 0.38, "form": "The guest is on a site of Ni, 0.02 Å from its centre. Empty or shared site: Ni (3.4 Å from the guest). An atom of Ni (2.4 Å from the guest) lies off the sites, 2.03 Å from an atom of Ni. An atom of Ni (4.5 Å from the guest) lies off the sites, 2.03 Å from an atom of Ni."}}, "hops": [{"from": "A", "to": "B", "in which": "an atom of Ni moves 2.11 Å, an atom of Ni moves 1.08 Å and an atom of Ni moves 1.05 Å", "top, eV": 1.56}, {"from": "B", "to": "C", "in which": "an atom of Ni moves 1.53 Å and an atom of Ni moves 1.51 Å", "top, eV": 0.86}, {"from": "C", "to": "C", "in which": "the guest moves 2.48 Å, an atom of Ni moves 2.46 Å, an atom of Ni moves 2.46 Å, an atom of Ni moves 1.02 Å and an atom of Ni moves 1.02 Å", "top, eV": 2.01}, {"from": "C", "to": "B", "in which": "an atom of Ni moves 1.53 Å and an atom of Ni moves 1.51 Å", "top, eV": 0.86}, {"from": "B", "to": "A", "in which": "an atom of Ni moves 2.11 Å, an atom of Ni moves 1.08 Å and an atom of Ni moves 1.05 Å", "top, eV": 1.56}]}, "run_times": ["r²SCAN relaxation of the perfect supercell, in our DFT code (108 atoms): 38 s on 16 vCPUs (AMD EPYC).", "r²SCAN single points at the full cutoff, on the fine mesh with a search for lower electronic states, and on the coarse mesh, in our DFT code, 3 runs (108 to 109 atoms): 75 to 85 s each on one H100.", "single points in PBEsol, RPBE, optB86b-vdW, in our DFT code, 2 runs (108 to 109 atoms): 28 to 51 s each on one H100.", "relaxations of a reference crystal or molecule in each functional, in our DFT code, 8 runs (1 to 8 atoms): 6 to 20 s each on 8 vCPUs (AMD EPYC).", "a search for forms and paths with the learned potential PET-MAD-S 1.6, which only proposes structures (109 atoms): 6,004 s on 8 vCPUs (Intel Xeon).", "a stretch of the search for the lowest path, which is many r²SCAN relaxations and elastic bands, in our DFT code (109 atoms): 327 s on one H100."]}